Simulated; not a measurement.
{"material": "I-42d CuInS₂(101) on R3m MoS₂(0001)", "family": "junctions of semiconductors and insulators", "design": {"substrate": "MoS2 R3m", "film": "CuInS2", "fit": 1}, "method": "One abrupt interface between two stoichiometric slabs in vacuum, at 0 K, with the film strained to the substrate. Indices are on the axes of each space group's standard setting. Each crystal was relaxed beforehand in r²SCAN+rVV10 in VASP. The learned potential PET-MAD ranked its faces and endings, and with D3 chose the arrangement, and but for magnetic metals and some other magnets set the film's thinning and inner displacements and each slab's far face, which DFT holds as they are. r²SCAN+rVV10 in our DFT code (PAW, 480 eV, dipole correction) relaxed up to 6 Å on each side of the interface, and the same atoms of each slab alone, for up to three pairs of endings. The values are those of the pair with the highest work of separation less the cost of its two cuts, which is the potential's less what the bare slabs gain in DFT. Band edges are those of the unstrained bulk crystals in HSE06, plus any spin–orbit shift from r²SCAN in VASP, lined up by the atoms' potentials in each slab's middle, and followed to the interface along any field there.", "check_against_measurements": {"summary": "The valence offsets were compared with published measurements on 103 pairs, whatever face was measured, and the conduction offsets on 40, many of them derived from measured gaps. They were 0.91 and 0.93 eV off (root mean square). Half of the valence offsets were within 0.38 eV, but 19 missed by over 1 eV, and the worst by 3.9 eV. Sorted afterwards, those with a face that is said to be made neutral by a partly filled plane, or with a warning of a field, did no better than predicting no change, and those with a gap of over 6 eV were about 1.2 eV off. The work and the dipole are unchecked. About a fifth of the library was added after this comparison: most of its magnets, ordered alloys and semimetals, every crystal of over 24 atoms, and those with Pr, Nd or a noble gas.", "properties": {"valence offset": {"bar": "missed, with a mean error in a change of 0.92 eV, against a bar of 0.35 and 1.76 for predicting no change", "least_change_taken_as_resolved": "0.95 eV"}, "conduction offset": {"bar": "missed, with a mean error in a change of 0.70 eV, against a bar of 0.35 and 1.42 for predicting no change", "least_change_taken_as_resolved": "0.95 eV"}}}, "known_limit": "Our DFT code often warns that a k-mesh, which is shifted off Γ, lacks the crystal's symmetry. For 107 bulk crystals with that warning, the HSE06 gaps were within 0.1 eV of VASP's. Its effect on the slabs is untested.", "warnings": ["Nothing tests how far the two crystals would react in time, or whether this interface could be grown. Other faces, endings or oxygen contents can give very different values."], "substrate": {"formula": "MoS2", "space_group": "R3m", "lattice_lengths_A": [3.178, 3.178, 18.608], "face": "(0001)", "cells_in_the_ending": 1, "outer_planes_before_relaxing": "S, Mo at 1.6 Å", "on_the_relaxed_bare_face": "each element's outermost atom lies at a depth of 0.0 Å for S and 1.6 Å for Mo", "hse06_gap_eV": 1.41, "r2scan_rvv10_gap_without_spin_orbit_coupling_eV": 1.02, "spin_orbit_coupling_included": true, "bare_ionisation_energy_eV": 5.74, "bare_electron_affinity_eV": 4.33}, "film": {"formula": "CuInS2", "space_group": "I-42d", "lattice_lengths_A": [5.497, 5.497, 11.102], "face": "(101)", "cells_in_the_ending": 1, "outer_planes_before_relaxing": "Cu, S at 0.6 Å, Cu at 1.2 Å, S at 1.7 Å", "on_the_relaxed_bare_face": "each element's outermost atom lies at a depth of 0.0 Å for S, 0.6 Å for Cu and 2.0 Å for In", "note": "The lattice lengths are the unstrained crystal's, and the bare levels the strained film's.", "hse06_gap_eV": 1.19, "r2scan_rvv10_gap_without_spin_orbit_coupling_eV": 0.36, "spin_orbit_coupling_included": true, "bare_ionisation_energy_eV": 5.88, "bare_electron_affinity_eV": 4.69}, "fit": "2 cells of CuInS₂(101) on 8 of MoS₂(0001), with [010] along [10-10], in 70.0 Å² and 176 atoms; the film is strained by +2.6% and +0.1% in the plane and −1.2% along its normal", "values": {"valence_offset_eV": 0.05, "conduction_offset_eV": -0.17, "work_of_separation_J_per_m2": 0.26, "shortest_distance_across_A": 2.29, "interface_dipole_eV": 0.2, "alignment": "between types I and II, as the two valence edges are nearly level"}, "standard_errors": {}, "definitions": {"valence_offset_eV": "The film's valence edge less the substrate's.", "conduction_offset_eV": "The film's conduction edge less the substrate's.", "work_of_separation_J_per_m2": "The energy to part the interface into two relaxed slabs, with the film still strained.", "shortest_distance_across_A": "The shortest distance between an atom of the substrate and one of the film.", "interface_dipole_eV": "How far joining raises the film's levels against the substrate's, from where a common vacuum level puts them."}, "search": ["the learned potential PET-MAD, with D3's dispersion, relaxed 32 placings of 2 pairs of endings, and has a work of separation of 0.30 J/m² for this one", "MoS₂ ends, before relaxing and in one cell of its face, in S, Mo at 1.6 Å", "CuInS₂ ends, before relaxing and in one cell of its face, in Cu, S at 0.6 Å, Cu at 1.2 Å, S at 1.7 Å"], "other_endings": ["in the same DFT with CuInS₂ ending in S, In at 0.8 Å, S at 1.4 Å, In at 2.0 Å, which ranks 0.04 J/m² behind: valence offset −0.24 eV, conduction offset −0.46 eV, dipole +0.02 eV and work of separation 0.22 J/m², with a bare ionisation energy of 5.99 eV for CuInS₂ and S–S nearest across (its joined cell's furthest atom, of In, moved 0.65 Å)"], "bonding": "shortest distance across 2.29 Å (Cu–S, the film's atom first); contacts within 1.17 times their covalent radii and 0.7 Å of both atoms' shortest: Cu–S 1.4 per nm² at 2.29 Å", "structure": {"cell_A": [[0.0, 5.504, 0.0], [-12.71, 0.0, 0.0], [0.0, 0.0, 61.44]], "symbols": "S Mo S S Mo S S Mo S S Mo S S Mo S S Mo S S Mo S S Mo S S Mo S S Mo S S Mo S S Mo S S Mo S S Mo S S Mo S S Mo S S Mo S S Mo S S Mo S S Mo S S Mo S S Mo S S Mo S S Mo S S Mo S S Mo S S Mo S S Mo S S Mo S S Mo S S Mo S S Mo S S In S In S Cu S Cu S In S In S Cu S Cu S In S In S Cu S Cu S In S In S Cu S Cu S In S In S Cu S Cu S In S In S Cu S Cu S In S In S Cu S Cu S In S In S Cu S Cu S In S In S Cu S Cu S In S In S Cu S Cu", "substrate_atoms": 96, "positions_from_the_learned_potential_A": [[-7.95, 0.93, 6.93], [-7.95, 2.76, 8.48], [-7.95, 0.93, 10.04], [-9.53, 0.0, 13.07], [-9.53, 1.83, 14.62], [-9.53, 0.0, 16.18], [-9.53, 1.83, 19.27], [-7.94, 0.92, 20.83], [-9.53, 1.83, 22.38], [-7.94, 0.93, 25.39], [-7.94, 2.76, 26.95], [-7.95, 0.93, 28.51], [-9.53, 3.68, 6.93], [-9.54, 0.01, 8.48], [-9.53, 3.68, 10.04], [-11.12, 2.75, 13.07], [-11.12, 4.59, 14.62], [-11.12, 2.75, 16.18], [-11.12, 4.59, 19.27], [-9.53, 3.67, 20.83], [-11.12, 4.59, 22.38], [-9.54, 3.68, 25.39], [-9.53, 0.02, 26.94], [-9.53, 3.7, 28.48], [-4.77, 0.93, 6.93], [-4.77, 2.76, 8.48], [-4.77, 0.93, 10.04], [-6.36, 0.0, 13.07], [-6.36, 1.83, 14.62], [-6.36, 0.0, 16.18], [-6.36, 1.83, 19.27], [-4.77, 0.92, 20.83], [-6.36, 1.83, 22.38], [-4.76, 0.92, 25.41], [-4.77, 2.75, 26.95], [-4.79, 0.93, 28.51], [-6.36, 3.68, 6.93], [-6.36, 0.01, 8.48], [-6.36, 3.68, 10.04], [-7.94, 2.75, 13.07], [-7.94, 4.59, 14.62], [-7.94, 2.75, 16.18], [-7.94, 4.59, 19.27], [-6.36, 3.67, 20.83], [-7.94, 4.59, 22.38], [-6.36, 3.68, 25.4], [-6.36, 0.01, 26.96], [-6.36, 3.68, 28.52], [-1.59, 0.93, 6.93], [-1.59, 2.76, 8.48], [-1.59, 0.93, 10.04], [-3.18, 0.0, 13.07], [-3.18, 1.83, 14.62], [-3.18, 0.0, 16.18], [-3.18, 1.83, 19.27], [-1.59, 0.92, 20.83], [-3.18, 1.83, 22.38], [-1.59, 0.92, 25.43], [-1.58, 2.76, 26.97], [-1.59, 0.93, 28.55], [-3.18, 3.68, 6.93], [-3.18, 0.01, 8.48], [-3.18, 3.68, 10.04], [-4.77, 2.75, 13.07], [-4.77, 4.59, 14.62], [-4.77, 2.75, 16.18], [-4.77, 4.59, 19.27], [-3.18, 3.67, 20.83], [-4.77, 4.59, 22.38], [-3.17, 3.67, 25.41], [-3.19, 5.5, 26.98], [-3.18, 3.65, 28.5], [-11.12, 0.93, 6.93], [-11.12, 2.76, 8.48], [-11.12, 0.93, 10.04], [-0.0, 0.0, 13.07], [-0.0, 1.83, 14.62], [-12.71, 0.0, 16.18], [-0.0, 1.83, 19.27], [-11.12, 0.92, 20.83], [-12.71, 1.83, 22.38], [-11.14, 0.92, 25.4], [-11.13, 2.75, 26.95], [-11.12, 0.91, 28.5], [-0.0, 3.68, 6.93], [-0.0, 0.01, 8.48], [-0.0, 3.68, 10.04], [-1.59, 2.75, 13.07], [-1.59, 4.59, 14.62], [-1.59, 2.75, 16.18], [-1.59, 4.59, 19.27], [-0.0, 3.67, 20.83], [-1.59, 4.59, 22.38], [-0.01, 3.68, 25.4], [-12.71, 5.5, 26.97], [-12.7, 3.67, 28.53], [-12.09, 5.03, 54.51], [-3.98, 3.23, 53.23], [-1.88, 2.05, 53.33], [-0.1, 3.61, 52.68], [-4.42, 5.13, 51.77], [-2.54, 0.97, 51.42], [-0.71, 5.16, 50.78], [-5.19, 3.62, 50.18], [-3.34, 2.29, 49.69], [-1.39, 3.64, 48.94], [-12.21, 2.13, 48.34], [-3.95, 0.89, 47.74], [-1.99, 5.04, 46.98], [-0.15, 0.88, 46.52], [-4.6, 2.44, 45.91], [-2.7, 3.63, 45.3], [-0.86, 2.29, 44.83], [-5.25, 0.89, 44.07], [-3.35, 4.88, 43.47], [-1.45, 0.89, 42.87], [-12.19, 5.04, 42.11], [-4.0, 3.63, 41.65], [-2.1, 2.44, 41.04], [-0.2, 3.63, 40.43], [-4.71, 5.04, 39.96], [-2.74, 0.89, 39.2], [-0.85, 4.88, 38.6], [-5.3, 3.64, 38.0], [-3.34, 2.29, 37.24], [-1.5, 3.63, 36.78], [-12.31, 2.44, 36.17], [-4.05, 0.85, 35.56], [-2.23, 5.02, 35.09], [-0.32, 0.92, 34.31], [-4.72, 2.21, 33.82], [-2.85, 3.71, 33.05], [-0.89, 2.29, 32.28], [-5.12, 0.62, 32.37], [-3.61, 5.07, 31.22], [-1.93, 0.95, 30.81], [-5.74, 2.28, 54.51], [-10.34, 0.48, 53.23], [-8.24, 4.8, 53.33], [-6.46, 0.86, 52.68], [-10.78, 2.38, 51.77], [-8.89, 3.72, 51.42], [-7.07, 2.41, 50.78], [-11.55, 0.86, 50.18], [-9.7, 5.05, 49.69], [-7.75, 0.89, 48.94], [-5.85, 4.88, 48.34], [-10.31, 3.64, 47.74], [-8.34, 2.29, 46.98], [-6.51, 3.63, 46.52], [-10.96, 5.19, 45.91], [-9.06, 0.87, 45.3], [-7.22, 5.04, 44.83], [-11.6, 3.64, 44.07], [-9.7, 2.13, 43.47], [-7.81, 3.64, 42.87], [-5.84, 2.29, 42.11], [-10.36, 0.88, 41.65], [-8.46, 5.19, 41.04], [-6.56, 0.87, 40.43], [-11.07, 2.29, 39.96], [-9.1, 3.64, 39.2], [-7.2, 2.13, 38.6], [-11.66, 0.89, 38.0], [-9.69, 5.04, 37.24], [-7.86, 0.88, 36.78], [-5.96, 5.19, 36.17], [-10.43, 3.63, 35.57], [-8.6, 2.29, 35.13], [-6.67, 3.65, 34.34], [-11.13, 4.9, 33.77], [-9.25, 0.93, 33.13], [-7.18, 5.17, 32.41], [-11.57, 3.28, 32.31], [-9.95, 2.23, 31.22], [-8.41, 3.66, 31.52]], "relaxed_positions_A": [[-7.95, 0.93, 6.93], [-7.95, 2.76, 8.48], [-7.95, 0.93, 10.04], [-9.53, 0.0, 13.07], [-9.53, 1.83, 14.62], [-9.53, 0.0, 16.18], [-9.53, 1.83, 19.27], [-7.94, 0.92, 20.83], [-9.53, 1.83, 22.38], [-7.94, 0.93, 25.41], [-7.95, 2.77, 26.97], [-7.95, 0.93, 28.52], [-9.53, 3.68, 6.93], [-9.54, 0.01, 8.48], [-9.53, 3.68, 10.04], [-11.12, 2.75, 13.07], [-11.12, 4.59, 14.62], [-11.12, 2.75, 16.18], [-11.12, 4.59, 19.27], [-9.53, 3.67, 20.83], [-11.12, 4.59, 22.38], [-9.54, 3.68, 25.41], [-9.54, 0.02, 26.95], [-9.53, 3.71, 28.5], [-4.77, 0.93, 6.93], [-4.77, 2.76, 8.48], [-4.77, 0.93, 10.04], [-6.36, 0.0, 13.07], [-6.36, 1.83, 14.62], [-6.36, 0.0, 16.18], [-6.36, 1.83, 19.27], [-4.77, 0.92, 20.83], [-6.36, 1.83, 22.38], [-4.77, 0.92, 25.42], [-4.77, 2.76, 26.96], [-4.79, 0.93, 28.52], [-6.36, 3.68, 6.93], [-6.36, 0.01, 8.48], [-6.36, 3.68, 10.04], [-7.94, 2.75, 13.07], [-7.94, 4.59, 14.62], [-7.94, 2.75, 16.18], [-7.94, 4.59, 19.27], [-6.36, 3.67, 20.83], [-7.94, 4.59, 22.38], [-6.36, 3.68, 25.41], [-6.36, 0.01, 26.97], [-6.36, 3.68, 28.53], [-1.59, 0.93, 6.93], [-1.59, 2.76, 8.48], [-1.59, 0.93, 10.04], [-3.18, 0.0, 13.07], [-3.18, 1.83, 14.62], [-3.18, 0.0, 16.18], [-3.18, 1.83, 19.27], [-1.59, 0.92, 20.83], [-3.18, 1.83, 22.38], [-1.6, 0.92, 25.44], [-1.59, 2.76, 26.97], [-1.6, 0.93, 28.56], [-3.18, 3.68, 6.93], [-3.18, 0.01, 8.48], [-3.18, 3.68, 10.04], [-4.77, 2.75, 13.07], [-4.77, 4.59, 14.62], [-4.77, 2.75, 16.18], [-4.77, 4.59, 19.27], [-3.18, 3.67, 20.83], [-4.77, 4.59, 22.38], [-3.18, 3.68, 25.42], [-3.19, 5.51, 26.99], [-3.18, 3.65, 28.51], [-11.12, 0.93, 6.93], [-11.12, 2.76, 8.48], [-11.12, 0.93, 10.04], [0.0, 0.0, 13.07], [0.0, 1.83, 14.62], [-12.71, 0.0, 16.18], [0.0, 1.83, 19.27], [-11.12, 0.92, 20.83], [-12.71, 1.83, 22.38], [-11.14, 0.93, 25.41], [-11.12, 2.76, 26.97], [-11.13, 0.92, 28.51], [-0.0, 3.68, 6.93], [-0.0, 0.01, 8.48], [-0.0, 3.68, 10.04], [-1.59, 2.75, 13.07], [-1.59, 4.59, 14.62], [-1.59, 2.75, 16.18], [-1.59, 4.59, 19.27], [0.0, 3.67, 20.83], [-1.59, 4.59, 22.38], [-0.0, 3.68, 25.42], [-12.71, 5.51, 26.98], [-12.71, 3.67, 28.54], [-12.1, 5.02, 54.53], [-3.99, 3.22, 53.25], [-1.88, 2.05, 53.35], [-0.1, 3.61, 52.7], [-4.42, 5.12, 51.79], [-2.54, 0.97, 51.44], [-0.72, 5.15, 50.8], [-5.2, 3.61, 50.2], [-3.35, 2.29, 49.71], [-1.4, 3.63, 48.96], [-12.21, 2.12, 48.36], [-3.96, 0.88, 47.76], [-1.99, 5.04, 47.0], [-0.15, 0.87, 46.54], [-4.61, 2.43, 45.93], [-2.71, 3.62, 45.32], [-0.86, 2.29, 44.85], [-5.25, 0.88, 44.09], [-3.35, 4.88, 43.49], [-1.45, 0.88, 42.89], [-12.2, 5.04, 42.13], [-4.01, 3.62, 41.67], [-2.1, 2.43, 41.06], [-0.2, 3.62, 40.45], [-4.72, 5.04, 39.98], [-2.75, 0.88, 39.22], [-0.85, 4.88, 38.62], [-5.31, 3.63, 38.02], [-3.34, 2.28, 37.26], [-1.5, 3.62, 36.8], [-12.31, 2.43, 36.19], [-4.05, 0.85, 35.59], [-2.23, 5.02, 35.11], [-0.32, 0.91, 34.34], [-4.71, 2.21, 33.83], [-2.84, 3.71, 33.06], [-0.88, 2.28, 32.29], [-5.14, 0.62, 32.38], [-3.61, 5.07, 31.23], [-1.92, 0.94, 30.83], [-5.74, 2.27, 54.53], [-10.34, 0.47, 53.25], [-8.24, 4.8, 53.35], [-6.46, 0.85, 52.7], [-10.78, 2.37, 51.79], [-8.9, 3.72, 51.44], [-7.07, 2.4, 50.8], [-11.55, 0.86, 50.2], [-9.7, 5.04, 49.71], [-7.75, 0.88, 48.96], [-5.85, 4.88, 48.36], [-10.31, 3.63, 47.76], [-8.34, 2.28, 47.0], [-6.51, 3.62, 46.54], [-10.96, 5.19, 45.93], [-9.06, 0.87, 45.32], [-7.22, 5.04, 44.85], [-11.6, 3.63, 44.09], [-9.71, 2.12, 43.49], [-7.81, 3.63, 42.89], [-5.84, 2.28, 42.13], [-10.36, 0.87, 41.67], [-8.46, 5.19, 41.06], [-6.56, 0.87, 40.45], [-11.07, 2.29, 39.98], [-9.1, 3.63, 39.22], [-7.2, 2.12, 38.62], [-11.66, 0.88, 38.02], [-9.69, 5.04, 37.26], [-7.86, 0.87, 36.8], [-5.96, 5.19, 36.19], [-10.43, 3.63, 35.59], [-8.6, 2.29, 35.14], [-6.66, 3.64, 34.37], [-11.13, 4.89, 33.78], [-9.25, 0.92, 33.16], [-7.18, 5.16, 32.42], [-11.56, 3.27, 32.32], [-9.95, 2.21, 31.22], [-8.42, 3.66, 31.54]], "largest_force_eV_per_A": 0.045}, "run_times": ["structure search with the learned potential PET-MAD and D3 (176 atoms): 218 s on 16 vCPUs (AMD EPYC).", "r²SCAN+rVV10 potentials and edges of a bulk crystal in our DFT code, 2 runs (3 to 8 atoms): 5 to 9 s each on 16 vCPUs (AMD EPYC).", "HSE06 band edges of a bulk crystal in our DFT code, 2 runs (3 to 8 atoms): 9 to 17 s each on 16 vCPUs (AMD EPYC).", "r²SCAN+rVV10 relaxation of a slab in our DFT code, 5 runs (80 to 176 atoms): 54 to 546 s each on 16 vCPUs (AMD EPYC, Intel Xeon).", "r²SCAN+rVV10 single point of a slab in our DFT code, 5 runs (80 to 176 atoms): 62 to 397 s each on 16 vCPUs (AMD EPYC, Intel Xeon)."]}